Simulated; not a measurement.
{"series": "Selective deposition: Hf(MeCp)₂Me(OMe) [methoxo(methyl)bis(methylcyclopentadienyl)hafnium] on a layer of each inhibitor on amorphous Si₃N₄ with 4.3 NH₂ and 4.3 NH per nm²", "what_changes": "the inhibitor", "about": "These values are gathered from the members' own records, and the series may have further members that aren't given here. A pair of members is compared in the methods that have both. The methods disagree on it if two put it in opposite orders, each by more than any stated margin, and it's otherwise too close to tell if one is within that margin. Signs are counted likewise. A percentage is null where the mean size is within the margin. Agreement between methods doesn't show that they're right.", "quantities": [{"quantity": "the whole precursor's adsorption energy on the full layer, in eV", "methods_and_checks": ["Plane-wave PAW DFT on slabs in the DFT code. Learned potentials proposed the structures, r²SCAN+rVV10 converged them, and any other method is a single point on those. Energies have no zero-point terms. Each member has the fastest of its searched reactions, by transition-state theory at 250 °C and 10 Pa, so the sort can change along the series. A product can fall back until its by-product leaves, or until a further step uses it up, which is assumed to take a second. An H atom that splits off an arriving molecule on a metal is assumed not to return. The layer is one packing in a small periodic cell, on an ideal slab, and a missing molecule repeats in every cell. A real layer has a range of gaps, and boundaries and dirt, and can spread aside to make room. A co-reactant can also change it, as by hydrolysing a silane's remaining ligands. So these numbers don't say whether a real film grows. No barrier in a layer has been checked against a measurement. Forty cases on layers were searched again, from another seed and with twice the effort. In r²SCAN+rVV10, 76 bound states moved by 0.06 eV on average (5% of the binding), and three were lower by 0.2 to 0.9 eV. 126 reactions' tops moved by 0.15 eV (13% of their mean distance from the gas's level): 12 were lower by 0.2 to 1.3 eV, and 14 higher by 0.2 to 1.0. So the fastest rate at 250 °C moved over a hundredfold on 17 of 75 faces. Both searches share their potentials and their rules for sites, and can miss the same path. These are calculated steps on ideal slabs, and no forecast of whether or where a film grows, even where the methods agree. A rule that we built on such steps called 22 of 50 published cases of selective deposition rightly (44%), where always saying “no selectivity” gets 25."], "members": [{"member": "AcOH [acetic acid]", "r²SCAN+rVV10": -0.86, "rev-vdW-DF2": -0.74, "optB88-vdW": -1.11, "HSE06-D3(BJ)": -0.87, "ωB97M-V": -0.99}, {"member": "Hacac [acetylacetone (enol)]", "r²SCAN+rVV10": -0.81, "rev-vdW-DF2": -0.72, "optB88-vdW": -1.01, "HSE06-D3(BJ)": -0.83, "ωB97M-V": -0.92}, {"member": "butanal", "r²SCAN+rVV10": -1.07, "rev-vdW-DF2": -0.99, "optB88-vdW": -1.4, "HSE06-D3(BJ)": -1.21, "ωB97M-V": -1.25}], "agreement": {"margin": 0.1, "all methods": {"on_each_member's_sign": {"agree": 3, "disagree": 0}, "on_each_pair's_order": {"agree": 2, "disagree": 0, "too_close_to_tell": 1}}, "rev-vdW-DF2 against r²SCAN+rVV10": {"on_each_member's_sign": {"agree": 3, "disagree": 0}, "on_each_pair's_order": {"agree": 2, "disagree": 0, "too_close_to_tell": 1}, "mean_difference": 0.0967, "mean_absolute_difference_as_percent_of_the_mean_size": 10.6, "mean_absolute_difference_in_changes_between_members_as_percent_of_their_mean_size": 15.4}, "optB88-vdW against r²SCAN+rVV10": {"on_each_member's_sign": {"agree": 3, "disagree": 0}, "on_each_pair's_order": {"agree": 2, "disagree": 0, "too_close_to_tell": 1}, "mean_difference": -0.26, "mean_absolute_difference_as_percent_of_the_mean_size": 28.5, "mean_absolute_difference_in_changes_between_members_as_percent_of_their_mean_size": 50.0}, "HSE06-D3(BJ) against r²SCAN+rVV10": {"on_each_member's_sign": {"agree": 3, "disagree": 0}, "on_each_pair's_order": {"agree": 2, "disagree": 0, "too_close_to_tell": 1}, "mean_difference": -0.0567, "mean_absolute_difference_as_percent_of_the_mean_size": 6.2, "mean_absolute_difference_in_changes_between_members_as_percent_of_their_mean_size": 50.0}, "ωB97M-V against r²SCAN+rVV10": {"on_each_member's_sign": {"agree": 3, "disagree": 0}, "on_each_pair's_order": {"agree": 2, "disagree": 0, "too_close_to_tell": 1}, "mean_difference": -0.14, "mean_absolute_difference_as_percent_of_the_mean_size": 15.3, "mean_absolute_difference_in_changes_between_members_as_percent_of_their_mean_size": 26.9}}}, {"quantity": "the energy of the fastest reaction's top on the full layer, from the reactants, in eV", "methods_and_checks": ["Plane-wave PAW DFT on slabs in the DFT code. Learned potentials proposed the structures, r²SCAN+rVV10 converged them, and any other method is a single point on those. Energies have no zero-point terms. Each member has the fastest of its searched reactions, by transition-state theory at 250 °C and 10 Pa, so the sort can change along the series. A product can fall back until its by-product leaves, or until a further step uses it up, which is assumed to take a second. An H atom that splits off an arriving molecule on a metal is assumed not to return. The layer is one packing in a small periodic cell, on an ideal slab, and a missing molecule repeats in every cell. A real layer has a range of gaps, and boundaries and dirt, and can spread aside to make room. A co-reactant can also change it, as by hydrolysing a silane's remaining ligands. So these numbers don't say whether a real film grows. No barrier in a layer has been checked against a measurement. Forty cases on layers were searched again, from another seed and with twice the effort. In r²SCAN+rVV10, 76 bound states moved by 0.06 eV on average (5% of the binding), and three were lower by 0.2 to 0.9 eV. 126 reactions' tops moved by 0.15 eV (13% of their mean distance from the gas's level): 12 were lower by 0.2 to 1.3 eV, and 14 higher by 0.2 to 1.0. So the fastest rate at 250 °C moved over a hundredfold on 17 of 75 faces. Both searches share their potentials and their rules for sites, and can miss the same path. These are calculated steps on ideal slabs, and no forecast of whether or where a film grows, even where the methods agree. A rule that we built on such steps called 22 of 50 published cases of selective deposition rightly (44%), where always saying “no selectivity” gets 25."], "members": [{"member": "AcOH [acetic acid]", "note": "N–H* + Hf(MeCp)₂Me(OMe) → N–Hf(MeCp)₂Me* + MeOH.", "r²SCAN+rVV10": 1.51, "rev-vdW-DF2": 1.77, "optB88-vdW": 1.32, "HSE06-D3(BJ)": 1.63, "ωB97M-V": 1.37}, {"member": "Hacac [acetylacetone (enol)]", "note": "[C₅H₇O₂]* + Hf(MeCp)₂Me(OMe) → Me* + [C₅H₇O₂]Hf(MeCp)₂(OMe), where the inhibitor's group is in square brackets. Its top is a constrained structure, and no saddle.", "r²SCAN+rVV10": 5.14, "rev-vdW-DF2": 5.2, "optB88-vdW": 4.91, "HSE06-D3(BJ)": 5.29, "ωB97M-V": 5.05}, {"member": "butanal", "note": "N–H* + Hf(MeCp)₂Me(OMe) → N–Hf(MeCp)₂(OMe)* + CH₄.", "r²SCAN+rVV10": -0.03, "rev-vdW-DF2": 0.1, "optB88-vdW": -0.29, "HSE06-D3(BJ)": -0.13, "ωB97M-V": -0.08}], "agreement": {"margin": 0.1, "all methods": {"on_each_member's_sign": {"agree": 2, "disagree": 0, "too_close_to_tell": 1}, "on_each_pair's_order": {"agree": 3, "disagree": 0}}, "rev-vdW-DF2 against r²SCAN+rVV10": {"on_each_member's_sign": {"agree": 2, "disagree": 0, "too_close_to_tell": 1}, "on_each_pair's_order": {"agree": 3, "disagree": 0}, "mean_difference": 0.15, "mean_absolute_difference_as_percent_of_the_mean_size": 6.7, "mean_absolute_difference_in_changes_between_members_as_percent_of_their_mean_size": 3.9}, "optB88-vdW against r²SCAN+rVV10": {"on_each_member's_sign": {"agree": 2, "disagree": 0, "too_close_to_tell": 1}, "on_each_pair's_order": {"agree": 3, "disagree": 0}, "mean_difference": -0.227, "mean_absolute_difference_as_percent_of_the_mean_size": 10.2, "mean_absolute_difference_in_changes_between_members_as_percent_of_their_mean_size": 1.4}, "HSE06-D3(BJ) against r²SCAN+rVV10": {"on_each_member's_sign": {"agree": 2, "disagree": 0, "too_close_to_tell": 1}, "on_each_pair's_order": {"agree": 3, "disagree": 0}, "mean_difference": 0.0567, "mean_absolute_difference_as_percent_of_the_mean_size": 5.5, "mean_absolute_difference_in_changes_between_members_as_percent_of_their_mean_size": 4.8}, "ωB97M-V against r²SCAN+rVV10": {"on_each_member's_sign": {"agree": 2, "disagree": 0, "too_close_to_tell": 1}, "on_each_pair's_order": {"agree": 3, "disagree": 0}, "mean_difference": -0.0933, "mean_absolute_difference_as_percent_of_the_mean_size": 4.2, "mean_absolute_difference_in_changes_between_members_as_percent_of_their_mean_size": 1.7}}}, {"quantity": "the whole precursor's adsorption energy on the layer with one molecule missing, in eV", "methods_and_checks": ["Plane-wave PAW DFT on slabs in the DFT code. Learned potentials proposed the structures, r²SCAN+rVV10 converged them, and any other method is a single point on those. Energies have no zero-point terms. Each member has the fastest of its searched reactions, by transition-state theory at 250 °C and 10 Pa, so the sort can change along the series. A product can fall back until its by-product leaves, or until a further step uses it up, which is assumed to take a second. An H atom that splits off an arriving molecule on a metal is assumed not to return. The layer is one packing in a small periodic cell, on an ideal slab, and a missing molecule repeats in every cell. A real layer has a range of gaps, and boundaries and dirt, and can spread aside to make room. A co-reactant can also change it, as by hydrolysing a silane's remaining ligands. So these numbers don't say whether a real film grows. No barrier in a layer has been checked against a measurement. Forty cases on layers were searched again, from another seed and with twice the effort. In r²SCAN+rVV10, 76 bound states moved by 0.06 eV on average (5% of the binding), and three were lower by 0.2 to 0.9 eV. 126 reactions' tops moved by 0.15 eV (13% of their mean distance from the gas's level): 12 were lower by 0.2 to 1.3 eV, and 14 higher by 0.2 to 1.0. So the fastest rate at 250 °C moved over a hundredfold on 17 of 75 faces. Both searches share their potentials and their rules for sites, and can miss the same path. These are calculated steps on ideal slabs, and no forecast of whether or where a film grows, even where the methods agree. A rule that we built on such steps called 22 of 50 published cases of selective deposition rightly (44%), where always saying “no selectivity” gets 25."], "members": [{"member": "AcOH [acetic acid]", "r²SCAN+rVV10": -1.07, "rev-vdW-DF2": -0.95, "optB88-vdW": -1.34, "HSE06-D3(BJ)": -1.11, "ωB97M-V": -1.22}, {"member": "Hacac [acetylacetone (enol)]", "r²SCAN+rVV10": -0.91, "rev-vdW-DF2": -0.8, "optB88-vdW": -1.2, "HSE06-D3(BJ)": -0.94, "ωB97M-V": -1.09}], "agreement": {"margin": 0.1, "all methods": {"on_each_member's_sign": {"agree": 2, "disagree": 0}, "on_each_pair's_order": {"agree": 1, "disagree": 0}}, "rev-vdW-DF2 against r²SCAN+rVV10": {"on_each_member's_sign": {"agree": 2, "disagree": 0}, "on_each_pair's_order": {"agree": 1, "disagree": 0}, "mean_difference": 0.115, "mean_absolute_difference_as_percent_of_the_mean_size": 11.6, "mean_absolute_difference_in_changes_between_members_as_percent_of_their_mean_size": 6.3}, "optB88-vdW against r²SCAN+rVV10": {"on_each_member's_sign": {"agree": 2, "disagree": 0}, "on_each_pair's_order": {"agree": 1, "disagree": 0}, "mean_difference": -0.28, "mean_absolute_difference_as_percent_of_the_mean_size": 28.3, "mean_absolute_difference_in_changes_between_members_as_percent_of_their_mean_size": 12.5}, "HSE06-D3(BJ) against r²SCAN+rVV10": {"on_each_member's_sign": {"agree": 2, "disagree": 0}, "on_each_pair's_order": {"agree": 1, "disagree": 0}, "mean_difference": -0.035, "mean_absolute_difference_as_percent_of_the_mean_size": 3.5, "mean_absolute_difference_in_changes_between_members_as_percent_of_their_mean_size": 6.3}, "ωB97M-V against r²SCAN+rVV10": {"on_each_member's_sign": {"agree": 2, "disagree": 0}, "on_each_pair's_order": {"agree": 1, "disagree": 0}, "mean_difference": -0.165, "mean_absolute_difference_as_percent_of_the_mean_size": 16.7, "mean_absolute_difference_in_changes_between_members_as_percent_of_their_mean_size": 18.8}}}, {"quantity": "the energy of the fastest reaction's top on the layer with one molecule missing, from the reactants, in eV", "methods_and_checks": ["Plane-wave PAW DFT on slabs in the DFT code. Learned potentials proposed the structures, r²SCAN+rVV10 converged them, and any other method is a single point on those. Energies have no zero-point terms. Each member has the fastest of its searched reactions, by transition-state theory at 250 °C and 10 Pa, so the sort can change along the series. A product can fall back until its by-product leaves, or until a further step uses it up, which is assumed to take a second. An H atom that splits off an arriving molecule on a metal is assumed not to return. The layer is one packing in a small periodic cell, on an ideal slab, and a missing molecule repeats in every cell. A real layer has a range of gaps, and boundaries and dirt, and can spread aside to make room. A co-reactant can also change it, as by hydrolysing a silane's remaining ligands. So these numbers don't say whether a real film grows. No barrier in a layer has been checked against a measurement. Forty cases on layers were searched again, from another seed and with twice the effort. In r²SCAN+rVV10, 76 bound states moved by 0.06 eV on average (5% of the binding), and three were lower by 0.2 to 0.9 eV. 126 reactions' tops moved by 0.15 eV (13% of their mean distance from the gas's level): 12 were lower by 0.2 to 1.3 eV, and 14 higher by 0.2 to 1.0. So the fastest rate at 250 °C moved over a hundredfold on 17 of 75 faces. Both searches share their potentials and their rules for sites, and can miss the same path. These are calculated steps on ideal slabs, and no forecast of whether or where a film grows, even where the methods agree. A rule that we built on such steps called 22 of 50 published cases of selective deposition rightly (44%), where always saying “no selectivity” gets 25."], "members": [{"member": "AcOH [acetic acid]", "note": "N–H* + Hf(MeCp)₂Me(OMe) → N–Hf(MeCp)₂(OMe)* + CH₄.", "r²SCAN+rVV10": 1.04, "rev-vdW-DF2": 1.26, "optB88-vdW": 0.82, "HSE06-D3(BJ)": 1.13, "ωB97M-V": 1.05}, {"member": "Hacac [acetylacetone (enol)]", "note": "N–H* + Hf(MeCp)₂Me(OMe) → N–Hf(MeCp)₂(OMe)* + CH₄.", "r²SCAN+rVV10": 1.39, "rev-vdW-DF2": 1.41, "optB88-vdW": 1.0, "HSE06-D3(BJ)": 1.49, "ωB97M-V": 1.4}], "agreement": {"margin": 0.1, "all methods": {"on_each_member's_sign": {"agree": 2, "disagree": 0}, "on_each_pair's_order": {"agree": 1, "disagree": 0}}, "rev-vdW-DF2 against r²SCAN+rVV10": {"on_each_member's_sign": {"agree": 2, "disagree": 0}, "on_each_pair's_order": {"agree": 1, "disagree": 0}, "mean_difference": 0.12, "mean_absolute_difference_as_percent_of_the_mean_size": 9.9, "mean_absolute_difference_in_changes_between_members_as_percent_of_their_mean_size": 57.1}, "optB88-vdW against r²SCAN+rVV10": {"on_each_member's_sign": {"agree": 2, "disagree": 0}, "on_each_pair's_order": {"agree": 1, "disagree": 0}, "mean_difference": -0.305, "mean_absolute_difference_as_percent_of_the_mean_size": 25.1, "mean_absolute_difference_in_changes_between_members_as_percent_of_their_mean_size": 48.6}, "HSE06-D3(BJ) against r²SCAN+rVV10": {"on_each_member's_sign": {"agree": 2, "disagree": 0}, "on_each_pair's_order": {"agree": 1, "disagree": 0}, "mean_difference": 0.095, "mean_absolute_difference_as_percent_of_the_mean_size": 7.8, "mean_absolute_difference_in_changes_between_members_as_percent_of_their_mean_size": 2.9}, "ωB97M-V against r²SCAN+rVV10": {"on_each_member's_sign": {"agree": 2, "disagree": 0}, "on_each_pair's_order": {"agree": 1, "disagree": 0}, "mean_difference": 0.01, "mean_absolute_difference_as_percent_of_the_mean_size": 0.8, "mean_absolute_difference_in_changes_between_members_as_percent_of_their_mean_size": 0.0}}}]}